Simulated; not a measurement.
{"reaction": "NbHF4 + BH3 → NbH2F3 + BH2F", "what": "Exchange of ligands in the gas: F on Nb changes places with H on the B of BH3.", "about": "One reaction of two uncharged molecules in the gas. The first is a precursor for atomic layer or chemical vapour deposition, a fragment of one or the product of its earlier exchanges, and the other a co-reactant, etchant, by-product or radical that it may meet. Such reactions run where doses overlap, and are only analogues of those on a surface. The reaction was listed by rule, so the same pair may react faster in another way, and its molecules may never have been made. Each is taken as a monomer, though some, such as BH3 and many of Al's, dimerise. Formulas show which atoms are joined, and no multiple bonds.", "method": {"program": "PySCF 2.15.1, in Gaussian basis sets with density fitting. Elements beyond Kr have scalar-relativistic core potentials, and lighter ones no relativity.", "search": "The learned potential OrbMol-v2 searched each molecule's shapes, conformers and spins. It sought the path from random guesses with the bonds half made, and by drawing the free molecules together, and followed each saddle down on both sides. Isomers of one complex are taken to interconvert freely.", "structures": "The lowest few forms of each molecule and the lowest path's saddles were relaxed in ωB97X-D3(BJ), in def2-TZVP with def2-SVP on C and H. So were that path's intermediates, and the reactants' complex and the deepest one where the potential binds them by over 34 kJ/mol, in one whole spin. That functional also gave the harmonic vibrations (by finite differences), the dipoles, the Mayer bond orders and the Hirshfeld charges, whose free atoms are spherical, spin-restricted Hartree–Fock ones.", "energies": "Single points on those structures in def2-TZVPD, with no counterpoise correction. ωB97M-V is the main method, and each molecule has the spin that is lowest in it. Open shells are unrestricted, and so is a singlet saddle, pair's complex or molecule with a partly filled d shell, where ωB97X-D3(BJ) finds that lower. Those states were tested for stability only in that functional, from which the others start. The d⁰ molecules of Cr, Ru and Os were tested too, unless a doubt says otherwise, but are taken as open shells only where all four functionals prefer that by 8 kJ/mol or more, since exact exchange favours it. Other singlet molecules are restricted and untested. r²SCAN has no exact exchange, and usually puts barriers too low. Spin–orbit coupling is left out, but for the levels of free O, OH and halogen atoms, which are from separate first-order PBE0 runs in our DFT code.", "CCSD(T)": "On restricted Hartree–Fock orbitals with a frozen core, in def2-TZVPP, plus MP2's change on going to def2-QZVPP. It isn't extrapolated to a complete basis. Transition metals' outer s and p shells, and the d shells of Ga to Br and In to I, are correlated in these valence bases with no counterpoise correction, which overbinds their saddles and complexes (by up to 26 kJ/mol, or 39%, in a few tests in MP2).", "thermal_terms": "Ideal gases at 1 bar, of rigid rotors with unscaled harmonic vibrations, each in one conformer. The entropy of modes under about 100 cm⁻¹ is damped by Grimme's formula. All the methods share these terms.", "rates": "Transition-state theory from the free reactants over each saddle, with Eckart's tunnelling. That is in series with their meeting, as hard spheres 5 Å across, and with the products' parting, by detailed balance with such a meeting (or for a single product, with its falling apart at kT/h). They're forward rates, in the limit of high pressure, with any complex in a steady state. An error of 10 kJ/mol changes one eightfold at 300 °C. The shared entropies' error can be tenfold too, and isn't in the spread."}, "known_errors": ["Against measurements on small molecules, ωB97M-V missed three of our five marks. Its reaction enthalpies are off by 7 kJ/mol on average (8%) in 27 cases with no transition metal, which passed, and by 20 (24%) in 14 with one, which missed. Its 16 rates of abstraction are off threefold on average, which passed. Its 12 other rates are off twentyfold, and their changes between like cases by 106%, which missed. The worst are its only two of transition metals: Ti(NMe2)4 with NH3 is ten million times too slow, for no known reason, and Fe(CO)4 with H2, which changes spin, 20,000 times too fast. Its 20 activation energies are off by 7 kJ/mol (42%), which missed. In that order CCSD(T), which lacks that Ti case, is off by 6%, 16%, elevenfold, eightfold and 21%. Four more cases have no calculated rate. Nearly all the rates are of silanes and germanes, and none is of Mo, W, Ru, Rh or Ir, nor of an exchange between centres, a silylation, an addition to an oxo or a transfer of O.", "In 47 random cases with a rate, most of them small, a separate search from other random starts gave one over ten times higher in 1 (2%), by 300,000 times, and over ten times lower in 2.", "DFT refines only the potential's lowest saddle for a stage, unless that fails. "], "molecules": {"NbHF4": {"spin": "singlet", "reacting_bonds": ["Nb–F 1.86 Å, order 0.95"], "charges_e": ["Nb +1.05"], "dipole_D": 0.09, "symmetry_number": 2}, "BH3": {"spin": "singlet", "reacting_bonds": ["B–H 1.20 Å, order 0.98"], "charges_e": ["B +0.18"], "dipole_D": 0.0, "symmetry_number": 6}, "NbH2F3": {"spin": "singlet", "reacting_bonds": ["Nb–H 1.73 Å, order 0.98"], "charges_e": ["Nb +0.95"], "dipole_D": 0.02, "symmetry_number": 2}, "BH2F": {"spin": "singlet", "reacting_bonds": ["B–F 1.32 Å, order 1.21"], "charges_e": ["B +0.26"], "dipole_D": 0.79, "symmetry_number": 2}}, "reaction_enthalpy_at_298_K_kJ_mol": {"ωB97M-V": 23.0, "PW6B95-D3(BJ)": 19.0, "PBE0-D3(BJ)": 21.8, "r²SCAN-D4": 32.0, "CCSD(T)": 25.7, "range": "13.0 kJ/mol, 53% of their mean size", "signs": "agree"}, "of_which_zero_point_kJ_mol": 3.5, "reaction_entropy_at_298_K_J_mol_K": 14.4, "ωB97M-V_reaction_free_energy_at_1_bar_kJ_mol": {"100 °C": 17.7, "200 °C": 16.5, "300 °C": 15.4, "400 °C": 14.3}, "paths": [{"whole_spin": "singlet", "tries": 64, "path": "The lowest found. A lower one may exist.", "stages": [{"no_barrier": "On the potential the free reactants can fall together into an intermediate with both the old and the new bonds with no barrier. ωB97X-D3(BJ) single points at 25 places on that approach, from +1 to -79 kJ/mol over those molecules in their lowest spins, show none over 4 kJ/mol, though one between two of them wouldn't show, and that functional and basis tend to bind more than ωB97M-V does."}, {"no_barrier": "On the potential the free products can fall together into an intermediate with both the old and the new bonds with no barrier. ωB97X-D3(BJ) single points at 23 places on that approach, from +1 to -92 kJ/mol over those molecules in their lowest spins, show none over 4 kJ/mol, though one between two of them wouldn't show, and that functional and basis tend to bind more than ωB97M-V does."}], "lowest_complexes_found": [{"what": "the reactants' complex", "enthalpy_over_the_free_reactants_at_298_K_kJ_mol": {"ωB97M-V": -107.3, "PW6B95-D3(BJ)": -119.3, "PBE0-D3(BJ)": -126.0, "r²SCAN-D4": -132.7, "range": "25.4 kJ/mol, 21% of their mean size", "signs": "agree"}, "entropy_at_298_K_J_mol_K": -149.7, "parting": ["Nb–F 1.85 Å, order 1.01", "B–H 1.28 Å, order 0.57"], "forming": ["Nb–H 1.96 Å, order 0.37", "B–F 2.88 Å, order 0.00"], "other_bonds_between_the_two": ["Nb–B 2.43 Å, order 0.46", "H–B 1.28 Å, order 0.57"], "charge_on_the_first_reactants_atoms_e": 0.21}, {"what": "an intermediate with both the old and the new bonds", "enthalpy_over_the_free_reactants_at_298_K_kJ_mol": {"ωB97M-V": -64.9, "PW6B95-D3(BJ)": -75.2, "PBE0-D3(BJ)": -76.7, "r²SCAN-D4": -76.2, "range": "11.8 kJ/mol, 16% of their mean size", "signs": "agree"}, "entropy_at_298_K_J_mol_K": -148.9, "parting": ["Nb–F 2.12 Å, order 0.35", "B–H 1.34 Å, order 0.47"], "forming": ["Nb–H 1.88 Å, order 0.50", "B–F 1.49 Å, order 0.70"], "other_bonds_between_the_two": ["Nb–B 2.57 Å, order 0.24"], "charge_on_the_first_reactants_atoms_e": 0.12}]}], "rates": {"no_saddle": "The methods enter only by the reaction's free energy, so their agreement says nothing of the rate's error.", "°C": [100, 200, 300, 400], "log10_rate_constant_cm3_per_molecule_and_s": {"ωB97M-V": [-11.8, -11.1, -10.7, -10.4], "PW6B95-D3(BJ)": [-11.3, -10.7, -10.3, -10.1], "PBE0-D3(BJ)": [-11.7, -11.0, -10.6, -10.3], "r²SCAN-D4": [-13.1, -12.1, -11.5, -11.1], "CCSD(T)": [-12.2, -11.4, -10.9, -10.6], "range": [1.8, 1.4, 1.2, 1.0]}, "ωB97M-V_log10_chance_per_collision": [-2.6, -2.0, -1.6, -1.3], "ωB97M-V_limited_at_300_°C_by": "the products' parting, so this is only a ceiling, and the need to line up can make the real rate far lower"}, "run_times": ["search over shapes, conformers and spins, with the learned potential OrbMol-v2, 4 runs (4 to 6 atoms): 12 to 58 s each on 4 vCPUs (AMD EPYC).", "ωB97X-D3(BJ) relaxations and vibrations, and single points in four functionals, in PySCF, 3 runs (6 atoms): 174 to 255 s each on 8 vCPUs (AMD EPYC).", "ωB97X-D3(BJ) relaxations and vibrations, and single points in four functionals, in PySCF, 2 runs (4 atoms): 14 to 30 s each on 4 vCPUs (AMD EPYC).", "search for a reaction's path, with the learned potential OrbMol-v2 (10 atoms): 211 s on 16 vCPUs (AMD EPYC).", "ωB97X-D3(BJ) single points along a path, in PySCF, 2 runs (10 atoms): 130 to 213 s each on 8 vCPUs (AMD EPYC).", "ωB97X-D3(BJ) relaxation of a complex, its vibrations, and single points in four functionals, in PySCF, 2 runs (10 atoms): 278 to 427 s each on 8 vCPUs (AMD EPYC).", "CCSD(T) in a triple-zeta basis, and MP2 in that and a quadruple-zeta one, in PySCF, 2 runs (6 atoms): 192 to 269 s each on 8 vCPUs (AMD EPYC).", "CCSD(T) in a triple-zeta basis, and MP2 in that and a quadruple-zeta one, in PySCF, 2 runs (4 atoms): 5 to 11 s each on 4 vCPUs (AMD EPYC).", "search for forms with the ligands in other places, with the learned potential OrbMol-v2 (6 atoms): 39 s on 4 vCPUs (AMD EPYC)."]}